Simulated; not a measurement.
{"series": "Vacancies, alone or with a guest, diffusing along the coincidence interface of C54 TiSi2(001) with Si-terminated 3C-SiC(111)", "what_changes": "the moving element", "about": "These values are gathered from the members' own records, and the series may have further members that aren't given here. A pair of members is compared in the methods that have both. The methods disagree on it if two put it in opposite orders, each by more than any stated margin, and it's otherwise too close to tell if one is within that margin. Signs are counted likewise. A percentage is null where the mean size is within the margin. Agreement between methods doesn't show that they're right.", "quantities": [{"quantity": "migration barrier in the easiest direction, in eV", "methods_and_checks": ["r²SCAN forms and saddles in the DFT code, from a learned potential's search, with the other methods as single points on those structures, scaled to their own lattices. They're at 0 K, with one defect in a small periodic cell. Each migration barrier counts from the lowest state in its own cell, so an interface that binds the mover can have a higher one than the crystal and still carry more. A migration barrier leaves out the cost of forming the defect. Antisites weren't sought beside a guest, while one of the host's own defects stands for any small group that was found with that atom less or more. Guests weren't tried inside the liner or cap. This sort missed its lab check, of activation energies along wires' interfaces. Differences between liners or caps were off by 0.39 eV, or 128% of their measured size. Real liners and caps are often amorphous, and ours are crystals. The clean interface already has Ti on a site of the crystal's Si (0.8 Å from the plane) and Si on a site of the crystal's Ti (1.4 Å from the plane). Sites here are named by their atoms in the clean cell. So a guest or vacancy in such an atom's place is really on the other sublattice, and its binding includes that antisite's removal, while the other element in its place restores the crystal's order."], "members": [{"member": "B in place of Si, with one Si vacancy", "r²SCAN": 1.86, "PBEsol": 1.88, "RPBE": 1.72}, {"member": "C in place of Si, with one Si vacancy", "note": "For C in place of Si, with one Si vacancy, at the interface: in its lowest form the two sides have sheared by 0.4 Å, which one defect couldn't do to a wide interface, so its energy depends on the cell's coverage.", "r²SCAN": 2.35, "PBEsol": 1.79, "RPBE": 2.05}, {"member": "Al in place of Si, with one Si vacancy", "r²SCAN": 2.18, "PBEsol": 2.1, "RPBE": 1.95}, {"member": "the Si vacancy", "note": "For the Si vacancy, at the interface: in this narrow cell its displaced atoms can form a row that closes on its own image, which is no lone defect. Such forms were set aside, with the hops whose proposed paths pass them, though one such form lies 0.19 eV lower in r²SCAN, at the relaxations' settings. ", "r²SCAN": 1.28, "PBEsol": 1.21, "RPBE": 1.18}, {"member": "P in place of Si, with one Si vacancy", "r²SCAN": 1.98, "PBEsol": 1.75, "RPBE": 1.79}, {"member": "S in place of Si, with one Si vacancy", "r²SCAN": 2.41, "PBEsol": 2.41, "RPBE": 2.22}, {"member": "Cl in place of Si, with one Si vacancy", "r²SCAN": 2.88, "PBEsol": 2.94, "RPBE": 2.62}, {"member": "the Ti vacancy", "note": "This cell has three times the area of our usual one for this interface, in which a defect can join its own image, so other movers' values in that one aren't strictly comparable.", "r²SCAN": 2.06, "PBEsol": 2.36, "RPBE": 1.99}, {"member": "Cu in place of Si, with one Si vacancy", "note": "For Cu in place of Si, with one Si vacancy, at the interface: its highest hop along [110] moves 3 atoms at once, by 7.0 Å in all, in a cell only 8.2 Å wide, so its barrier may depend on that width.", "r²SCAN": 2.29, "PBEsol": 2.43, "RPBE": 2.17}, {"member": "As in place of Si, with one Si vacancy", "r²SCAN": 2.04, "PBEsol": 1.8, "RPBE": 1.84}, {"member": "Sb in place of Si, with one Si vacancy", "r²SCAN": 1.91, "PBEsol": 1.95, "RPBE": 1.78}], "agreement": {"margin": 0.05, "all methods": {"on_each_member's_sign": {"agree": 11, "disagree": 0}, "on_each_pair's_order": {"agree": 38, "disagree": 10, "too_close_to_tell": 7}}, "PBEsol against r²SCAN": {"on_each_member's_sign": {"agree": 11, "disagree": 0}, "on_each_pair's_order": {"agree": 38, "disagree": 10, "too_close_to_tell": 7}, "mean_difference": -0.0564, "mean_absolute_difference_as_percent_of_the_mean_size": 7.5, "mean_absolute_difference_in_changes_between_members_as_percent_of_their_mean_size": 57.2}, "RPBE against r²SCAN": {"on_each_member's_sign": {"agree": 11, "disagree": 0}, "on_each_pair's_order": {"agree": 48, "disagree": 1, "too_close_to_tell": 6}, "mean_difference": -0.175, "mean_absolute_difference_as_percent_of_the_mean_size": 8.3, "mean_absolute_difference_in_changes_between_members_as_percent_of_their_mean_size": 18.8}}}, {"quantity": "segregation energy of the lowest state, in eV (negative where it's bound)", "methods_and_checks": ["r²SCAN forms and saddles in the DFT code, from a learned potential's search, with the other methods as single points on those structures, scaled to their own lattices. They're at 0 K, with one defect in a small periodic cell. Each migration barrier counts from the lowest state in its own cell, so an interface that binds the mover can have a higher one than the crystal and still carry more. A migration barrier leaves out the cost of forming the defect. Antisites weren't sought beside a guest, while one of the host's own defects stands for any small group that was found with that atom less or more. Guests weren't tried inside the liner or cap. This sort missed its lab check, of activation energies along wires' interfaces. Differences between liners or caps were off by 0.39 eV, or 128% of their measured size. Real liners and caps are often amorphous, and ours are crystals. The clean interface already has Ti on a site of the crystal's Si (0.8 Å from the plane) and Si on a site of the crystal's Ti (1.4 Å from the plane). Sites here are named by their atoms in the clean cell. So a guest or vacancy in such an atom's place is really on the other sublattice, and its binding includes that antisite's removal, while the other element in its place restores the crystal's order."], "members": [{"member": "B in place of Si, with one Si vacancy", "r²SCAN": -2.88, "PBEsol": -2.65, "RPBE": -2.66}, {"member": "C in place of Si, with one Si vacancy", "note": "For C in place of Si, with one Si vacancy, at the interface: in its lowest form the two sides have sheared by 0.4 Å, which one defect couldn't do to a wide interface, so its energy depends on the cell's coverage.", "r²SCAN": -3.16, "PBEsol": -2.85, "RPBE": -2.95}, {"member": "Al in place of Si, with one Si vacancy", "r²SCAN": -2.79, "PBEsol": -2.7, "RPBE": -2.53}, {"member": "the Si vacancy", "note": "For the Si vacancy, at the interface: in this narrow cell its displaced atoms can form a row that closes on its own image, which is no lone defect. Such forms were set aside, with the hops whose proposed paths pass them, though one such form lies 0.19 eV lower in r²SCAN, at the relaxations' settings. ", "r²SCAN": -1.96, "PBEsol": -1.86, "RPBE": -1.76}, {"member": "P in place of Si, with one Si vacancy", "r²SCAN": -2.23, "PBEsol": -1.94, "RPBE": -1.97}, {"member": "S in place of Si, with one Si vacancy", "r²SCAN": -2.49, "PBEsol": -2.35, "RPBE": -2.27}, {"member": "Cl in place of Si, with one Si vacancy", "r²SCAN": -3.0, "PBEsol": -2.84, "RPBE": -2.79}, {"member": "the Ti vacancy", "note": "This cell has three times the area of our usual one for this interface, in which a defect can join its own image, so other movers' values in that one aren't strictly comparable.", "r²SCAN": -2.17, "PBEsol": -1.97, "RPBE": -1.89}, {"member": "As in place of Si, with one Si vacancy", "r²SCAN": -2.2, "PBEsol": -1.89, "RPBE": -1.93}, {"member": "Sb in place of Si, with one Si vacancy", "r²SCAN": -2.08, "PBEsol": -2.03, "RPBE": -1.89}], "agreement": {"margin": 0.05, "all methods": {"on_each_member's_sign": {"agree": 10, "disagree": 0}, "on_each_pair's_order": {"agree": 36, "disagree": 3, "too_close_to_tell": 6}}, "PBEsol against r²SCAN": {"on_each_member's_sign": {"agree": 10, "disagree": 0}, "on_each_pair's_order": {"agree": 36, "disagree": 3, "too_close_to_tell": 6}, "mean_difference": 0.188, "mean_absolute_difference_as_percent_of_the_mean_size": 7.5, "mean_absolute_difference_in_changes_between_members_as_percent_of_their_mean_size": 22.5}, "RPBE against r²SCAN": {"on_each_member's_sign": {"agree": 10, "disagree": 0}, "on_each_pair's_order": {"agree": 41, "disagree": 0, "too_close_to_tell": 4}, "mean_difference": 0.232, "mean_absolute_difference_as_percent_of_the_mean_size": 9.3, "mean_absolute_difference_in_changes_between_members_as_percent_of_their_mean_size": 7.4}}}, {"quantity": "migration barrier in the easiest direction less the perfect crystal's, in eV", "methods_and_checks": ["r²SCAN forms and saddles in the DFT code, from a learned potential's search, with the other methods as single points on those structures, scaled to their own lattices. They're at 0 K, with one defect in a small periodic cell. Each migration barrier counts from the lowest state in its own cell, so an interface that binds the mover can have a higher one than the crystal and still carry more. A migration barrier leaves out the cost of forming the defect. Antisites weren't sought beside a guest, while one of the host's own defects stands for any small group that was found with that atom less or more. Guests weren't tried inside the liner or cap. This sort missed its lab check, of activation energies along wires' interfaces. Differences between liners or caps were off by 0.39 eV, or 128% of their measured size. Real liners and caps are often amorphous, and ours are crystals. The clean interface already has Ti on a site of the crystal's Si (0.8 Å from the plane) and Si on a site of the crystal's Ti (1.4 Å from the plane). Sites here are named by their atoms in the clean cell. So a guest or vacancy in such an atom's place is really on the other sublattice, and its binding includes that antisite's removal, while the other element in its place restores the crystal's order."], "members": [{"member": "B in place of Si, with one Si vacancy", "r²SCAN": 0.89, "PBEsol": 0.92, "RPBE": 0.85}, {"member": "C in place of Si, with one Si vacancy", "note": "For C in place of Si, with one Si vacancy, at the interface: in its lowest form the two sides have sheared by 0.4 Å, which one defect couldn't do to a wide interface, so its energy depends on the cell's coverage.", "r²SCAN": 1.01, "PBEsol": 0.57, "RPBE": 0.94}, {"member": "Al in place of Si, with one Si vacancy", "r²SCAN": 1.41, "PBEsol": 1.3, "RPBE": 1.23}, {"member": "the Si vacancy", "note": "For the Si vacancy, at the interface: in this narrow cell its displaced atoms can form a row that closes on its own image, which is no lone defect. Such forms were set aside, with the hops whose proposed paths pass them, though one such form lies 0.19 eV lower in r²SCAN, at the relaxations' settings. ", "r²SCAN": 0.89, "PBEsol": 0.72, "RPBE": 0.77}, {"member": "P in place of Si, with one Si vacancy", "r²SCAN": 1.37, "PBEsol": 1.08, "RPBE": 1.18}, {"member": "S in place of Si, with one Si vacancy", "r²SCAN": 1.52, "PBEsol": 1.42, "RPBE": 1.34}, {"member": "Cl in place of Si, with one Si vacancy", "r²SCAN": 1.73, "PBEsol": 1.75, "RPBE": 1.5}, {"member": "the Ti vacancy", "note": "This cell has three times the area of our usual one for this interface, in which a defect can join its own image, so other movers' values in that one aren't strictly comparable.", "r²SCAN": -1.78, "PBEsol": -1.49, "RPBE": -1.59}, {"member": "As in place of Si, with one Si vacancy", "r²SCAN": 1.34, "PBEsol": 1.02, "RPBE": 1.14}, {"member": "Sb in place of Si, with one Si vacancy", "r²SCAN": 1.02, "PBEsol": 0.94, "RPBE": 0.87}], "agreement": {"margin": 0.05, "all methods": {"on_each_member's_sign": {"agree": 10, "disagree": 0}, "on_each_pair's_order": {"agree": 38, "disagree": 3, "too_close_to_tell": 4}}, "PBEsol against r²SCAN": {"on_each_member's_sign": {"agree": 10, "disagree": 0}, "on_each_pair's_order": {"agree": 38, "disagree": 2, "too_close_to_tell": 5}, "mean_difference": -0.117, "mean_absolute_difference_as_percent_of_the_mean_size": 14.3, "mean_absolute_difference_in_changes_between_members_as_percent_of_their_mean_size": 27.1}, "RPBE against r²SCAN": {"on_each_member's_sign": {"agree": 10, "disagree": 0}, "on_each_pair's_order": {"agree": 40, "disagree": 0, "too_close_to_tell": 5}, "mean_difference": -0.117, "mean_absolute_difference_as_percent_of_the_mean_size": 12.0, "mean_absolute_difference_in_changes_between_members_as_percent_of_their_mean_size": 14.3}}}, {"quantity": "activation energy of that mover's dilute flux in the easiest direction less the perfect crystal's, in eV (with the segregation energy counted)", "methods_and_checks": ["r²SCAN forms and saddles in the DFT code, from a learned potential's search, with the other methods as single points on those structures, scaled to their own lattices. They're at 0 K, with one defect in a small periodic cell. Each migration barrier counts from the lowest state in its own cell, so an interface that binds the mover can have a higher one than the crystal and still carry more. A migration barrier leaves out the cost of forming the defect. Antisites weren't sought beside a guest, while one of the host's own defects stands for any small group that was found with that atom less or more. Guests weren't tried inside the liner or cap. This sort missed its lab check, of activation energies along wires' interfaces. Differences between liners or caps were off by 0.39 eV, or 128% of their measured size. Real liners and caps are often amorphous, and ours are crystals. The clean interface already has Ti on a site of the crystal's Si (0.8 Å from the plane) and Si on a site of the crystal's Ti (1.4 Å from the plane). Sites here are named by their atoms in the clean cell. So a guest or vacancy in such an atom's place is really on the other sublattice, and its binding includes that antisite's removal, while the other element in its place restores the crystal's order."], "members": [{"member": "B in place of Si, with one Si vacancy", "r²SCAN": -1.99, "PBEsol": -1.73, "RPBE": -1.81}, {"member": "C in place of Si, with one Si vacancy", "note": "For C in place of Si, with one Si vacancy, at the interface: in its lowest form the two sides have sheared by 0.4 Å, which one defect couldn't do to a wide interface, so its energy depends on the cell's coverage.", "r²SCAN": -2.15, "PBEsol": -2.28, "RPBE": -2.01}, {"member": "Al in place of Si, with one Si vacancy", "r²SCAN": -1.37, "PBEsol": -1.39, "RPBE": -1.29}, {"member": "the Si vacancy", "note": "For the Si vacancy, at the interface: in this narrow cell its displaced atoms can form a row that closes on its own image, which is no lone defect. Such forms were set aside, with the hops whose proposed paths pass them, though one such form lies 0.19 eV lower in r²SCAN, at the relaxations' settings. ", "r²SCAN": -1.07, "PBEsol": -1.13, "RPBE": -0.99}, {"member": "P in place of Si, with one Si vacancy", "r²SCAN": -0.86, "PBEsol": -0.85, "RPBE": -0.79}, {"member": "S in place of Si, with one Si vacancy", "r²SCAN": -0.98, "PBEsol": -0.92, "RPBE": -0.93}, {"member": "Cl in place of Si, with one Si vacancy", "r²SCAN": -1.28, "PBEsol": -1.08, "RPBE": -1.29}, {"member": "the Ti vacancy", "note": "This cell has three times the area of our usual one for this interface, in which a defect can join its own image, so other movers' values in that one aren't strictly comparable.", "r²SCAN": -3.95, "PBEsol": -3.46, "RPBE": -3.48}, {"member": "As in place of Si, with one Si vacancy", "r²SCAN": -0.86, "PBEsol": -0.87, "RPBE": -0.78}, {"member": "Sb in place of Si, with one Si vacancy", "r²SCAN": -1.06, "PBEsol": -1.09, "RPBE": -1.02}], "agreement": {"margin": 0.05, "all methods": {"on_each_member's_sign": {"agree": 10, "disagree": 0}, "on_each_pair's_order": {"agree": 39, "disagree": 0, "too_close_to_tell": 6}}, "PBEsol against r²SCAN": {"on_each_member's_sign": {"agree": 10, "disagree": 0}, "on_each_pair's_order": {"agree": 40, "disagree": 0, "too_close_to_tell": 5}, "mean_difference": 0.077, "mean_absolute_difference_as_percent_of_the_mean_size": 8.2, "mean_absolute_difference_in_changes_between_members_as_percent_of_their_mean_size": 21.5}, "RPBE against r²SCAN": {"on_each_member's_sign": {"agree": 10, "disagree": 0}, "on_each_pair's_order": {"agree": 42, "disagree": 0, "too_close_to_tell": 3}, "mean_difference": 0.118, "mean_absolute_difference_as_percent_of_the_mean_size": 7.7, "mean_absolute_difference_in_changes_between_members_as_percent_of_their_mean_size": 13.4}}}]}